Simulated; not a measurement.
{"property": "wetting of a surface by a metal: the energies of its first pseudomorphic layers", "metal": "Ir", "substrate": "Zr(0001)", "series": ["Whole layers on Zr(0001), by the metal", "Whole layers of Ir, by the substrate"], "slab": "The slab was cut from the bulk crystal, and its lowest 2 atoms are held. Its cell has 8 atoms.", "method": "Plane-wave PAW DFT, with a dipole correction, a 15×15 k-mesh and 0.15 eV of Gaussian smearing, from which the energies are extrapolated to none. r²SCAN+rVV10 (cutoff 570 eV) chose the structures. PBEsol (420 eV), rev-vdW-DF2 (420 eV) and RPBE (420 eV) relaxed those again wherever they give a value, with no wider search. Each of these has its own lattice constant, with r²SCAN+rVV10's c/a. In the DFT code each final energy had a search for lower electronic states with collinear spins, which doesn't try every magnetic order. There is no spin–orbit, zero-point or thermal term, and no vibrations were calculated. The free atom is in each method's lowest state, which needn't be the real atom's.", "search": "Each layer has one atom in the face's smallest cell. It was relaxed from each deep hollow of the best stack so far. Each method then relaxed the best again from a shifted start with no symmetry, while the other places may be saddles. The buried layer began as the first, with its atom and the substrate's top one swapped. The face's smallest cell allows nothing with a longer period, such as a slightly denser or looser layer, a dislocation, a ripple, or an alloy or antiferromagnetic order within a layer, any of which could lie lower. The clean face is unreconstructed too, which favours wetting where the real one reconstructs.", "definitions": "A layer's energy is the best stack's with it less the best without it, for each atom, over the unstrained bulk metal. If the first is negative, a whole layer is lower than large islands on this bare surface, so the metal wets it in equilibrium. If it's positive, this pseudomorphic layer alone doesn't wet.", "known_errors": "This method missed our own mark against measurements. In r²SCAN+rVV10 the first layer's sign gave the observed growth in 29 of 35 pairs, and wrongly said 'wets' in 1 and 'does not wet' in 5, while guessing that metals alone are wetted gets 29. Most of the latter misses are cobalt's. Real growth needn't be in equilibrium, and no nitride or carbide was among those pairs. On twelve of their own faces, metals' layers, which should be zero, were within 0.04 eV of it (about 1% of their cohesive energies). The smallest cell can hold a layer that isn't stable. Growing a stack layer by layer can miss a lower one. ", "doubts": ["Some of these results are doubtful; see the notes after them."], "layers'_energies_over_the_bulk_metal_eV": {"layer 1": {"r²SCAN+rVV10": -0.18, "PBEsol": -0.1, "rev-vdW-DF2": -0.25, "RPBE": -0.39}, "layer 2": {"r²SCAN+rVV10": 1.94, "PBEsol": 1.84, "rev-vdW-DF2": 1.76, "RPBE": 1.79}, "layer 3": {"r²SCAN+rVV10": 0.7, "PBEsol": 0.75, "rev-vdW-DF2": 0.68, "RPBE": 0.61}}, "agreement_on_the_sign": {"layer 1": "all 4 methods agree", "layer 2": "all 4 methods agree", "layer 3": "all 4 methods agree"}, "first_layer's_change_of_the_surface_energy_J_per_m2": {"r²SCAN+rVV10": -0.31, "PBEsol": -0.18, "rev-vdW-DF2": -0.44, "RPBE": -0.69}, "first_layer's_binding_against_free_atoms_eV": {"r²SCAN+rVV10": 7.75, "PBEsol": 8.48, "rev-vdW-DF2": 7.95, "RPBE": 6.92}, "first_layer_buried_under_the_substrate's_top_layer_over_lying_on_it_eV": {"r²SCAN+rVV10": -0.64, "PBEsol": -0.55, "rev-vdW-DF2": -0.52, "RPBE": -0.43}, "free_atom's_unpaired_electrons": {"r²SCAN+rVV10": 3.0, "PBEsol": 3.0, "rev-vdW-DF2": 3.0, "RPBE": 3.0}, "bulk_metal_cohesive_energy_eV": {"r²SCAN+rVV10": 7.58, "PBEsol": 8.38, "rev-vdW-DF2": 7.71, "RPBE": 6.53}, "in_r²SCAN+rVV10": {"surface_cell_ang": [[3.234, 0.0], [1.617, 2.8]], "bulk_metal": "fcc, with a = 3.834 Å", "principal_strains_of_the_layers_percent": {"against its own fcc (111)": [19.3, 19.3]}, "clean_slab": {"work_function_eV": 4.08}, "with 1 layer": {"neighbours_beneath_from_the_first_layer_up": ["3 Zr at 2.56 Å"], "top_layer's_other_places_over_this_one_eV": {"3 Zr at 2.55 Å, and straight above Zr at a depth of 4.48 Å": 0.1}, "Hirshfeld_moments_from_the_first_layer_up_muB": [0.07], "top_layer's_d_band_centre_within_-10_to_8_eV_of_the_Fermi_level_eV": -1.65, "work_function_eV": 4.35, "atoms_ang": ["Zr 0.000 0.000 2.000", "Zr 3.234 1.867 4.569", "Zr -0.004 -0.002 7.168", "Zr 3.228 1.864 9.733", "Zr -0.005 -0.003 12.308", "Zr 3.229 1.864 14.857", "Zr -0.003 -0.003 17.432", "Zr 3.232 1.865 20.132", "Ir 6.466 3.732 21.890"]}, "with 2 layers": {"neighbours_beneath_from_the_first_layer_up": ["3 Zr at 2.67 Å", "3 Ir at 2.63 Å, and straight above Zr at a depth of 3.77 Å"], "top_layer's_other_places_over_this_one_eV": {"3 Ir at 2.64 Å, and straight above Zr at a depth of 6.43 Å": 0.3}, "Hirshfeld_moments_from_the_first_layer_up_muB": [0.62, 1.47], "top_layer's_d_band_centre_within_-10_to_8_eV_of_the_Fermi_level_eV": -1.63, "work_function_eV": 5.02, "atoms_ang": ["Zr 0.000 0.000 2.000", "Zr 3.234 1.867 4.569", "Zr -0.004 -0.008 7.171", "Zr 3.226 1.853 9.739", "Zr -0.010 -0.019 12.304", "Zr 3.222 1.845 14.869", "Zr -0.012 -0.025 17.428", "Zr 3.222 1.841 20.081", "Ir 6.455 3.708 21.992", "Ir 8.072 4.641 23.848"]}, "with 3 layers": {"neighbours_beneath_from_the_first_layer_up": ["3 Zr at 2.69 Å", "3 Ir at 2.64 Å, and straight above Zr at a depth of 3.80 Å", "3 Ir at 2.55 Å, and straight above Ir at a depth of 3.60 Å"], "top_layer's_other_places_over_this_one_eV": {"3 Ir at 2.54 Å, and straight above Zr at a depth of 8.13 Å": 0.21}, "Hirshfeld_moments_from_the_first_layer_up_muB": [0.08, 0.85, 1.13], "top_layer's_d_band_centre_within_-10_to_8_eV_of_the_Fermi_level_eV": -1.91, "work_function_eV": 4.91, "atoms_ang": ["Zr 0.000 0.000 2.000", "Zr 3.234 1.867 4.569", "Zr -0.001 0.006 7.168", "Zr 3.231 1.879 9.738", "Zr -0.003 0.015 12.301", "Zr 3.231 1.885 14.863", "Zr -0.002 0.020 17.443", "Zr 3.233 1.888 20.040", "Ir 6.467 3.755 21.978", "Ir 8.084 4.689 23.839", "Ir 11.317 6.556 25.581"]}, "with the buried layer": {"top_atoms_ang": ["Zr 3.235 1.866 14.882", "Zr 0.002 -0.003 17.476", "Ir 3.236 1.864 19.551", "Zr 4.852 2.798 21.330"]}}, "notes_on_the_results": {"doubts": ["The clean slab is magnetic in r²SCAN+rVV10 and RPBE, which may be an artefact, and the energies there include whatever of that magnetism the metal quenches."]}, "run_times": ["r²SCAN+rVV10 relaxation of a bulk metal in the DFT code, 2 runs (1 to 2 atoms): 12 to 15 s each on 8 vCPUs (AMD EPYC).", "r²SCAN+rVV10 relaxation of a clean slab (8 atoms): 281 s on 16 vCPUs (AMD EPYC).", "r²SCAN+rVV10 relaxation of whole layers, with the search for lower states, in the DFT code, 8 runs (9 to 11 atoms): 669 to 1,096 s each on 8 vCPUs (AMD EPYC).", "r²SCAN+rVV10 relaxation of whole layers from a shifted start, with no symmetry, in the DFT code, 4 runs (9 to 11 atoms): 223 to 336 s each on 8 vCPUs (AMD EPYC).", "PBEsol relaxation of a bulk metal in the DFT code, 2 runs (1 to 2 atoms): 8 to 10 s each on 8 vCPUs (AMD EPYC).", "PBEsol relaxation of a clean slab (8 atoms): 15 s on 16 vCPUs (AMD EPYC).", "PBEsol relaxation of whole layers, with the search for lower states, in the DFT code, 4 runs (9 to 11 atoms): 143 to 224 s each on 8 vCPUs (AMD EPYC).", "PBEsol relaxation of whole layers from a shifted start, with no symmetry, in the DFT code, 4 runs (9 to 11 atoms): 53 to 125 s each on 8 vCPUs (AMD EPYC).", "rev-vdW-DF2 relaxation of a bulk metal in the DFT code, 2 runs (1 to 2 atoms): 7 to 14 s each on 8 vCPUs (AMD EPYC).", "rev-vdW-DF2 relaxation of a clean slab (8 atoms): 19 s on 16 vCPUs (AMD EPYC).", "rev-vdW-DF2 relaxation of whole layers, with the search for lower states, in the DFT code, 4 runs (9 to 11 atoms): 159 to 243 s each on 8 vCPUs (AMD EPYC).", "rev-vdW-DF2 relaxation of whole layers from a shifted start, with no symmetry, in the DFT code, 4 runs (9 to 11 atoms): 59 to 155 s each on 8 vCPUs (AMD EPYC).", "RPBE relaxation of a bulk metal in the DFT code, 2 runs (1 to 2 atoms): 9 s each on 8 vCPUs (AMD EPYC).", "RPBE relaxation of a clean slab (8 atoms): 21 s on 16 vCPUs (AMD EPYC).", "RPBE relaxation of whole layers, with the search for lower states, in the DFT code, 4 runs (9 to 11 atoms): 210 to 323 s each on 8 vCPUs (AMD EPYC).", "RPBE relaxation of whole layers from a shifted start, with no symmetry, in the DFT code, 4 runs (9 to 11 atoms): 113 to 201 s each on 8 vCPUs (AMD EPYC).", "r²SCAN+rVV10 single point of a clean slab, with the search for lower states, in the DFT code (8 atoms): 221 s on 16 vCPUs (AMD EPYC).", "r²SCAN+rVV10 states of a free atom in the DFT code (1 atoms): 242 s on 8 vCPUs (AMD EPYC).", "PBEsol single point of a clean slab, with the search for lower states, in the DFT code (8 atoms): 40 s on 16 vCPUs (AMD EPYC).", "PBEsol states of a free atom in the DFT code (1 atoms): 30 s on 8 vCPUs (AMD EPYC).", "rev-vdW-DF2 single point of a clean slab, with the search for lower states, in the DFT code (8 atoms): 49 s on 16 vCPUs (AMD EPYC).", "rev-vdW-DF2 states of a free atom in the DFT code (1 atoms): 164 s on 8 vCPUs (AMD EPYC).", "RPBE single point of a clean slab, with the search for lower states, in the DFT code (8 atoms): 95 s on 16 vCPUs (AMD EPYC).", "RPBE states of a free atom in the DFT code (1 atoms): 49 s on 8 vCPUs (AMD EPYC)."]}